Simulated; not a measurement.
{"series": "On bare Cu₂O(111), a reagent converts the oxide: one Cu atom leaves with CH₃ ligands, and the rest of the reagent stays", "what_changes": "the reagent", "about": "These values are gathered from the members' own records, and the series may have further members that aren't given here. A pair of members is compared in the methods that have both. The methods disagree on it if two put it in opposite orders, each by more than any stated margin, and it's otherwise too close to tell if one is within that margin. Signs are counted likewise. A percentage is null where the mean size is within the margin. Agreement between methods doesn't show that they're right.", "quantities": [{"quantity": "the energy of the conversion, in eV", "methods_and_checks": ["A model of a step in thermal atomic layer etching. Materials and reagents are varied systematically, so this pair needn't be a known or workable etch. Each value is the energy of its equation's right side less the left, so a large positive one is a very unfavourable step. What isn't in square brackets is a gas. Each gas is the one written molecule, though some would condense or form dimers, as those of Al and Ga do strongly. A conversion counts from the free reagent and the bare surface, so it includes the binding of all that stays. The merely adsorbed reagent may lie far lower, so a negative value doesn't show that the oxide is etched. Plane-wave PAW DFT, with no zero-point terms. Learned potentials proposed the structures, r²SCAN+rVV10 converged them, and any other method is a single point on those. RPBE has no dispersion term, so can put a state that dispersion binds, as it does a large adsorbed molecule, far too high. This sort of step hasn't been checked against measurements on surfaces. With two or more ligands on the atom, one search alone can miss a far lower form. "], "members": [{"member": "Al(CH₃)₃", "note": "[surface] + Al(CH₃)₃ → [converted surface, 2 CH₃] + Cu(CH₃). Its own record lists a doubt.", "r²SCAN+rVV10": -1.41, "HSE06-D3(BJ)": -1.9, "rev-vdW-DF2": -1.51, "RPBE": -0.92}, {"member": "Ga(CH₃)₃", "note": "[surface] + Ga(CH₃)₃ → [converted surface, 2 CH₃] + Cu(CH₃). Its own record lists a doubt.", "r²SCAN+rVV10": 0.2, "HSE06-D3(BJ)": -0.21, "rev-vdW-DF2": 0.09, "RPBE": 0.69}], "agreement": {"margin": 0.03, "all methods but RPBE": {"on_each_member's_sign": {"agree": 1, "disagree": 1}, "on_each_pair's_order": {"agree": 1, "disagree": 0}}, "all methods": {"on_each_member's_sign": {"agree": 1, "disagree": 1}, "on_each_pair's_order": {"agree": 1, "disagree": 0}}, "HSE06-D3(BJ) against r²SCAN+rVV10": {"on_each_member's_sign": {"agree": 1, "disagree": 1}, "on_each_pair's_order": {"agree": 1, "disagree": 0}, "mean_difference": -0.45, "mean_absolute_difference_as_percent_of_the_mean_size": 55.9, "mean_absolute_difference_in_changes_between_members_as_percent_of_their_mean_size": 5.0}, "rev-vdW-DF2 against r²SCAN+rVV10": {"on_each_member's_sign": {"agree": 2, "disagree": 0}, "on_each_pair's_order": {"agree": 1, "disagree": 0}, "mean_difference": -0.105, "mean_absolute_difference_as_percent_of_the_mean_size": 13.0, "mean_absolute_difference_in_changes_between_members_as_percent_of_their_mean_size": 0.6}, "RPBE against r²SCAN+rVV10": {"on_each_member's_sign": {"agree": 2, "disagree": 0}, "on_each_pair's_order": {"agree": 1, "disagree": 0}, "mean_difference": 0.49, "mean_absolute_difference_as_percent_of_the_mean_size": 60.9, "mean_absolute_difference_in_changes_between_members_as_percent_of_their_mean_size": 0.0}}}]}